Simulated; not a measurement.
{"series": "The (100) films of NiAl (CsCl type) with both faces ending in Al, with F on the upper face", "what_changes": "the thickness", "about": "These values are gathered from the members' own records, and the series may have further members that aren't given here. A pair of members is compared in the methods that have both. The methods disagree on it if two put it in opposite orders, each by more than any stated margin, and it's otherwise too close to tell if one is within that margin. Signs are counted likewise. A percentage is null where the mean size is within the margin. Agreement between methods doesn't show that they're right.", "quantities": [{"quantity": "the ballistic conductance per area along [010], in 1/(fΩ m²)", "methods_and_checks": ["Plane-wave DFT in VASP, for perfect, free-standing cuts through the crystal, relaxed in r²SCAN, and scaled to each other method's lattice. The cover has one atom in every 2 repeats of the bare film, or 6.1 per nm². It's perfectly ordered, so it changes the bands but scatters nothing. Its atoms lie 4.0 Å apart, in rows that are 4.0 Å apart and run at 45° to [010] and 0° to [011]. Sizes are nominal. The ballistic conductance counts the open channels at 300 K, and isn't a resistivity. It hasn't been checked against measurements."], "members": [{"member": "0.72 nm, of Al6Ni4F", "note": "It has moments in r²SCAN, unlike the bulk in these runs. r²SCAN tends to overestimate a metal's moments, so they may be too large or spurious. Only r²SCAN's values are of a state with spin, as the other methods' final runs have none, which is part of their spread. In r²SCAN its moments gain under 5 meV, and weren't checked on denser k-points, so the state with no spin may be as low. In r²SCAN two starts ended in different states of the spins. ", "r²SCAN": 0.832, "PBEsol": 0.798, "RPBE": 0.801}, {"member": "1.29 nm, of Al10Ni8F", "r²SCAN": 0.97, "PBEsol": 0.984, "RPBE": 0.96}], "agreement": {"margin": 0.03, "all methods": {"on_each_member's_sign": {"agree": 2, "disagree": 0}, "on_each_pair's_order": {"agree": 1, "disagree": 0}}, "PBEsol against r²SCAN": {"on_each_member's_sign": {"agree": 2, "disagree": 0}, "on_each_pair's_order": {"agree": 1, "disagree": 0}, "mean_difference": -0.01, "mean_absolute_difference_as_percent_of_the_mean_size": 2.7, "mean_absolute_difference_in_changes_between_members_as_percent_of_their_mean_size": 34.8}, "RPBE against r²SCAN": {"on_each_member's_sign": {"agree": 2, "disagree": 0}, "on_each_pair's_order": {"agree": 1, "disagree": 0}, "mean_difference": -0.0205, "mean_absolute_difference_as_percent_of_the_mean_size": 2.3, "mean_absolute_difference_in_changes_between_members_as_percent_of_their_mean_size": 15.2}}}, {"quantity": "the ballistic conductance per area along [011], in 1/(fΩ m²)", "methods_and_checks": ["Plane-wave DFT in VASP, for perfect, free-standing cuts through the crystal, relaxed in r²SCAN, and scaled to each other method's lattice. The cover has one atom in every 2 repeats of the bare film, or 6.1 per nm². It's perfectly ordered, so it changes the bands but scatters nothing. Its atoms lie 4.0 Å apart, in rows that are 4.0 Å apart and run at 45° to [010] and 0° to [011]. Sizes are nominal. The ballistic conductance counts the open channels at 300 K, and isn't a resistivity. It hasn't been checked against measurements."], "members": [{"member": "0.72 nm, of Al6Ni4F", "note": "It has moments in r²SCAN, unlike the bulk in these runs. r²SCAN tends to overestimate a metal's moments, so they may be too large or spurious. Only r²SCAN's values are of a state with spin, as the other methods' final runs have none, which is part of their spread. In r²SCAN its moments gain under 5 meV, and weren't checked on denser k-points, so the state with no spin may be as low. In r²SCAN two starts ended in different states of the spins. ", "r²SCAN": 0.869, "PBEsol": 0.837, "RPBE": 0.835}, {"member": "1.29 nm, of Al10Ni8F", "r²SCAN": 0.982, "PBEsol": 0.99, "RPBE": 0.97}], "agreement": {"margin": 0.03, "all methods": {"on_each_member's_sign": {"agree": 2, "disagree": 0}, "on_each_pair's_order": {"agree": 1, "disagree": 0}}, "PBEsol against r²SCAN": {"on_each_member's_sign": {"agree": 2, "disagree": 0}, "on_each_pair's_order": {"agree": 1, "disagree": 0}, "mean_difference": -0.012, "mean_absolute_difference_as_percent_of_the_mean_size": 2.2, "mean_absolute_difference_in_changes_between_members_as_percent_of_their_mean_size": 35.4}, "RPBE against r²SCAN": {"on_each_member's_sign": {"agree": 2, "disagree": 0}, "on_each_pair's_order": {"agree": 1, "disagree": 0}, "mean_difference": -0.023, "mean_absolute_difference_as_percent_of_the_mean_size": 2.5, "mean_absolute_difference_in_changes_between_members_as_percent_of_their_mean_size": 19.5}}}, {"quantity": "the adsorption energy over half a molecule, in eV", "methods_and_checks": ["Plane-wave DFT in VASP, for perfect, free-standing cuts through the crystal, relaxed in r²SCAN, and scaled to each other method's lattice. The cover has one atom in every 2 repeats of the bare film, or 6.1 per nm². It's perfectly ordered, so it changes the bands but scatters nothing. Its atoms lie 4.0 Å apart, in rows that are 4.0 Å apart and run at 45° to [010] and 0° to [011]. Sizes are nominal. The ballistic conductance counts the open channels at 300 K, and isn't a resistivity. It hasn't been checked against measurements."], "members": [{"member": "0.72 nm, of Al6Ni4F", "note": "It has moments in r²SCAN, unlike the bulk in these runs. r²SCAN tends to overestimate a metal's moments, so they may be too large or spurious. Only r²SCAN's values are of a state with spin, as the other methods' final runs have none, which is part of their spread. In r²SCAN its moments gain under 5 meV, and weren't checked on denser k-points, so the state with no spin may be as low. In r²SCAN two starts ended in different states of the spins. ", "r²SCAN": -4.96, "PBEsol": -4.67, "RPBE": -4.56}, {"member": "1.29 nm, of Al10Ni8F", "r²SCAN": -4.87, "PBEsol": -4.58, "RPBE": -4.47}], "agreement": {"margin": 0.03, "all methods": {"on_each_member's_sign": {"agree": 2, "disagree": 0}, "on_each_pair's_order": {"agree": 1, "disagree": 0}}, "PBEsol against r²SCAN": {"on_each_member's_sign": {"agree": 2, "disagree": 0}, "on_each_pair's_order": {"agree": 1, "disagree": 0}, "mean_difference": 0.29, "mean_absolute_difference_as_percent_of_the_mean_size": 5.9, "mean_absolute_difference_in_changes_between_members_as_percent_of_their_mean_size": 0.0}, "RPBE against r²SCAN": {"on_each_member's_sign": {"agree": 2, "disagree": 0}, "on_each_pair's_order": {"agree": 1, "disagree": 0}, "mean_difference": 0.4, "mean_absolute_difference_as_percent_of_the_mean_size": 8.1, "mean_absolute_difference_in_changes_between_members_as_percent_of_their_mean_size": 0.0}}}]}